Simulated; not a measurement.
{"formula": "Zn4OF6", "space_group": "P6_3mc", "property": "band gap", "method": {"name": "HSE06, without phonons or spin–orbit coupling, but for the values that name the coupling", "program": "dft", "known_error": "In our tests on crystals other than halides to which it gave 4 to 6 eV, HSE06 missed 14 measured band gaps by 0.4 eV on average, nearly always too narrow, and 28 edges of absorption by as much, either way."}, "values": {"band_gap_eV": 4.43, "gap_type": "direct", "valence_top_at": "Γ", "conduction_bottom_at": "Γ", "least_direct_gap_eV": 4.43, "band_gap_with_spin_orbit_eV": 4.43}, "structure": {"cell": {"a": 7.05, "c": 5.285}, "sites": [["Zn", "2b", "1/3", "2/3", 0], ["Zn", "6c", 0.1838, 0.8162, 0.479], ["O", "2b", "1/3", "2/3", 0.3518], ["F", "6c", 0.1269, 0.8731, 0.0888], ["F", "6c", 0.4586, 0.5414, 0.7628]], "relaxed_in": "r²SCAN", "starting_structure": "a guess, made by putting other elements into another crystal's structure, and relaxing or resizing it with learned potentials"}, "ground_state": {"method": "r²SCAN", "program": "dft", "energy_above_hull_meV_per_atom": 94, "band_gap_eV": 3.0, "magnetic_order": "none"}, "notes_on_the_results": {"notes": ["Spin–orbit coupling doesn't change the gap in r²SCAN on this structure, and so is taken not to change HSE06's.", "The remaining notes are on the crystal's structure and ground state.", "Another structure of this formula, one built by analogy with a form of Cd₄OF₆, in space group P4_2/nmc, lies 53 meV per atom below the crystal."]}, "run_times": {"this_property": ["HSE06 single point with band energies (22 atoms, 36 k-points, bands at 2 k-points): 31 s on 16 vCPUs (AMD EPYC).", "r²SCAN+SOC single point with band energies (22 atoms, 80 k-points, with a search for the band edges over many further k-points): 42 s on 16 vCPUs (AMD EPYC).", "Together these used 19 vCPU-minutes.", "Of these, the runs added for a study of the band edges with spin–orbit coupling (methods run: r²SCAN+SOC) used 11 vCPU-minutes.", "A calculation may also rest on runs that weren't added for it."]}}